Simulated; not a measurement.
{"series": "Pairs of Sn on a site of Hf with a defect between the sites in monoclinic HfO2, at the charge -1", "what_changes": "the partner", "about": "These values are gathered from the members' own records, and the series may have further members that aren't given here. A pair of members is compared in the methods that have both. The methods disagree on it if two put it in opposite orders, each by more than any stated margin, and it's otherwise too close to tell if one is within that margin. Signs are counted likewise. A percentage is null where the mean size is within the margin. Agreement between methods doesn't show that they're right.", "quantities": [{"quantity": "the relaxation volume with the Fermi level tied to the valence band's edge, in Å³", "methods_and_checks": ["Plane-wave PAW DFT, from supercells' stresses, with each method on its own lattice. Against measurements, and as a share of their mean size, HSE06 missed the volumes of 12 dopants in Si, Ge, GaAs and diamond by 20% on average, the pressure shifts of 16 levels in Si, Ge, GaAs and InP by 19%, and the traceless dipoles of 6 defects in Si and diamond by 26%, with every clear sign right. Most of those levels' shifts are largely the band's own. No other host was checked, and so no oxide or nitride."], "members": [{"member": "an interstitial Cu", "HSE06": 18.6, "DD-r²SCAN": 19.6, "r²SCAN": 19.4}, {"member": "an interstitial Li", "HSE06": 16.6, "DD-r²SCAN": 18.0, "r²SCAN": 17.8}, {"member": "an interstitial N", "HSE06": 3.3, "DD-r²SCAN": 3.5, "r²SCAN": 4.3}], "agreement": {"margin": 0.7, "all methods": {"on_each_member's_sign": {"agree": 3, "disagree": 0}, "on_each_pair's_order": {"agree": 3, "disagree": 0}}, "DD-r²SCAN against HSE06": {"on_each_member's_sign": {"agree": 3, "disagree": 0}, "on_each_pair's_order": {"agree": 3, "disagree": 0}, "mean_difference": 0.867, "mean_absolute_difference_as_percent_of_the_mean_size": 6.8, "mean_absolute_difference_in_changes_between_members_as_percent_of_their_mean_size": 7.8}, "r²SCAN against HSE06": {"on_each_member's_sign": {"agree": 3, "disagree": 0}, "on_each_pair's_order": {"agree": 3, "disagree": 0}, "mean_difference": 1.0, "mean_absolute_difference_as_percent_of_the_mean_size": 7.8, "mean_absolute_difference_in_changes_between_members_as_percent_of_their_mean_size": 2.6}}}]}